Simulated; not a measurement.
{"material": "I4/mmm Ba₂SnO₄(001) on C2/c V₂Se₉(110)", "family": "junctions of semiconductors and insulators", "design": {"substrate": "V2Se9", "film": "Ba2SnO4", "fit": 1}, "method": "One abrupt interface between two stoichiometric slabs in vacuum, at 0 K, with the film strained to the substrate. Indices are on the axes of each space group's standard setting. Each crystal was relaxed beforehand in r²SCAN+rVV10 in VASP. The learned potential PET-MAD ranked its faces and endings, and with D3 chose the arrangement, and but for magnetic metals and some other magnets set the film's thinning and inner displacements and each slab's far face, which DFT holds as they are. r²SCAN+rVV10 in our DFT code (PAW, 480 eV, dipole correction) relaxed up to 6 Å on each side of the interface, and the same atoms of each slab alone, for up to three pairs of endings. The values are those of the pair with the highest work of separation less the cost of its two cuts, which is the potential's less what the bare slabs gain in DFT. Band edges are those of the unstrained bulk crystals in HSE06, plus any spin–orbit shift from r²SCAN in VASP, lined up by the atoms' potentials in each slab's middle, and followed to the interface along any field there.", "check_against_measurements": {"summary": "The valence offsets were compared with published measurements on 103 pairs, whatever face was measured, and the conduction offsets on 40, many of them derived from measured gaps. They were 0.91 and 0.93 eV off (root mean square). Half of the valence offsets were within 0.38 eV, but 19 missed by over 1 eV, and the worst by 3.9 eV. Sorted afterwards, those with a face that is said to be made neutral by a partly filled plane, or with a warning of a field, did no better than predicting no change, and those with a gap of over 6 eV were about 1.2 eV off. The work and the dipole are unchecked. About a fifth of the library was added after this comparison: most of its magnets, ordered alloys and semimetals, every crystal of over 24 atoms, and those with Pr, Nd or a noble gas.", "properties": {"valence offset": {"bar": "missed, with a mean error in a change of 0.92 eV, against a bar of 0.35 and 1.76 for predicting no change", "least_change_taken_as_resolved": "0.95 eV"}, "conduction offset": {"bar": "missed, with a mean error in a change of 0.70 eV, against a bar of 0.35 and 1.42 for predicting no change", "least_change_taken_as_resolved": "0.95 eV"}}}, "known_limit": "Our DFT code often warns that a k-mesh, which is shifted off Γ, lacks the crystal's symmetry. For 107 bulk crystals with that warning, the HSE06 gaps were within 0.1 eV of VASP's. Its effect on the slabs is untested.", "warnings": ["Nothing tests how far the two crystals would react in time, or whether this interface could be grown. Other faces, endings or oxygen contents can give very different values."], "caution": "Some of these results are doubtful; see the notes after them.", "substrate": {"formula": "V2Se9", "space_group": "C2/c", "lattice_lengths_A": [10.542, 12.554, 8.15], "face": "(110)", "cells_in_the_ending": 1, "outer_planes_before_relaxing": "Se, Se at 0.7 Å, VSe at 1.1 Å, Se₄ at 2.4 Å (the cut goes through a plane of Se₂, and leaves it partly filled, with Se)", "on_the_relaxed_bare_face": "each element's outermost atom lies at a depth of 0.0 Å for Se and 1.7 Å for V", "hse06_gap_eV": 1.53, "r2scan_rvv10_gap_without_spin_orbit_coupling_eV": 0.8, "spin_orbit_coupling_included": true, "bare_ionisation_energy_eV": 5.75, "bare_electron_affinity_eV": 4.22}, "film": {"formula": "Ba2SnO4", "space_group": "I4/mmm", "lattice_lengths_A": [4.144, 4.144, 13.277], "face": "(001)", "cells_in_the_ending": 1, "outer_planes_before_relaxing": "BaO, SnO₂ at 2.1 Å", "on_the_relaxed_bare_face": "each element's outermost atom lies at a depth of 0.0 Å for O, 0.1 Å for Ba and 2.1 Å for Sn", "note": "The lattice lengths are the unstrained crystal's, and the bare levels the strained film's.", "hse06_gap_eV": 4.42, "r2scan_rvv10_gap_without_spin_orbit_coupling_eV": 3.47, "spin_orbit_coupling_included": true, "bare_ionisation_energy_eV": 4.75, "bare_electron_affinity_eV": 0.33}, "fit": "4 cells of Ba₂SnO₄(001) on 1 of V₂Se₉(110), with [100] along [001], in 66.6 Å² and 150 atoms; the film is strained by +1.9% and −4.8% in the plane and +1.4% along its normal", "values": {"valence_offset_eV": -0.44, "conduction_offset_eV": 2.45, "work_of_separation_J_per_m2": 0.31, "shortest_distance_across_A": 2.89, "interface_dipole_eV": -1.45, "alignment": "straddling (type I), with the lower conduction edge in V₂Se₉ and the higher valence edge in V₂Se₉"}, "standard_errors": {}, "definitions": {"valence_offset_eV": "The film's valence edge less the substrate's.", "conduction_offset_eV": "The film's conduction edge less the substrate's.", "work_of_separation_J_per_m2": "The energy to part the interface into two relaxed slabs, with the film still strained.", "shortest_distance_across_A": "The shortest distance between an atom of the substrate and one of the film.", "interface_dipole_eV": "How far joining raises the film's levels against the substrate's, from where a common vacuum level puts them."}, "search": ["the learned potential PET-MAD, with D3's dispersion, relaxed 32 placings, and has a work of separation of 0.41 J/m² for this one", "V₂Se₉ ends, before relaxing and in one cell of its face, in Se, Se at 0.7 Å, VSe at 1.1 Å, Se₄ at 2.4 Å (the cut goes through a plane of Se₂, and leaves it partly filled, with Se)", "Ba₂SnO₄ ends, before relaxing and in one cell of its face, in BaO, SnO₂ at 2.1 Å"], "other_endings": [], "bonding": "shortest distance across 2.89 Å (O–Se, the film's atom first); contacts within 1.17 times their covalent radii and 0.7 Å of both atoms' shortest: Ba–Se 4.5 per nm² at 3.26–3.67 Å, Ba–V 1.5 per nm² at 3.93 Å", "structure": {"cell_A": [[8.15, 0.0, 0.0], [-0.555, 8.178, 0.0], [0.0, 0.0, 57.6]], "symbols": "Se Se V Se Se Se Se Se V Se Se Se Se V Se Se Se Se Se V Se Se Se Se V Se Se Se Se Se V Se Se Se Se V Se Se Se Se Se V Se Se Se Se V Se Se Se Se Se V Se Se Se Se V Se Se Se Se Se V Se Se O Ba Sn O O Ba O O Ba Sn O O Ba O O Ba Sn O O Ba O O Ba Sn O O Ba O O Ba Sn O O Ba O O Ba Sn O O Ba O O Ba Sn O O Ba O O Ba Sn O O Ba O O Ba Sn O O Ba O O Ba Sn O O Ba O O Ba Sn O O Ba O O Ba Sn O O Ba O", "substrate_atoms": 66, "positions_from_the_learned_potential_A": [[5.01, 5.8, 7.04], [3.11, 3.16, 7.89], [5.43, 4.1, 8.71], [7.03, 5.81, 8.15], [1.71, 4.21, 9.46], [5.54, 1.68, 9.04], [2.64, 7.87, 9.62], [1.18, 0.81, 9.6], [3.16, 2.19, 10.23], [7.37, 3.02, 9.85], [4.41, 4.62, 10.66], [0.35, 6.11, 11.72], [6.15, 7.09, 11.73], [2.14, 0.2, 11.84], [4.25, 1.51, 12.38], [2.25, 2.63, 12.53], [7.84, 0.73, 12.68], [2.79, 6.32, 12.69], [6.31, 4.3, 13.85], [7.31, 6.61, 13.96], [1.61, 7.54, 14.32], [0.14, 4.53, 15.01], [5.24, 7.46, 15.1], [3.77, 4.44, 15.78], [6.21, 5.37, 16.15], [7.22, 7.68, 16.25], [2.58, 5.66, 17.42], [6.24, 3.07, 17.42], [3.7, 1.15, 17.62], [1.72, 2.32, 17.64], [3.79, 3.6, 18.27], [7.42, 4.9, 18.33], [5.0, 5.89, 18.38], [0.93, 7.55, 19.77], [7.21, 0.36, 19.82], [2.69, 1.66, 19.88], [4.77, 2.94, 20.51], [2.79, 4.11, 20.53], [0.25, 2.19, 20.73], [3.35, 7.78, 20.74], [6.86, 5.75, 21.9], [-0.28, 8.07, 22.0], [2.72, 0.82, 22.37], [0.69, 5.98, 23.05], [6.35, 0.74, 23.15], [4.32, 5.9, 23.83], [6.77, 6.83, 24.2], [0.18, 0.96, 24.3], [3.18, 7.22, 25.4], [6.74, 4.55, 25.47], [4.12, 2.74, 25.61], [2.15, 3.91, 25.81], [4.3, 5.14, 26.32], [-0.22, 6.32, 26.43], [5.56, 7.38, 26.39], [1.87, 0.79, 27.26], [7.16, 2.42, 28.41], [3.26, 3.17, 27.93], [5.24, 4.54, 28.61], [3.23, 5.67, 28.52], [0.96, 3.59, 29.23], [4.72, 1.1, 28.55], [6.82, 7.79, 29.83], [0.95, 1.15, 29.26], [3.28, 1.99, 30.22], [0.84, 7.14, 30.37], [6.29, 6.58, 50.56], [0.32, 4.53, 50.48], [6.29, 6.58, 48.5], [6.43, 4.54, 48.5], [0.18, 6.58, 48.5], [0.32, 4.53, 46.52], [6.29, 6.58, 46.41], [0.32, 4.53, 43.87], [6.29, 6.58, 43.76], [0.32, 4.53, 41.78], [0.18, 6.58, 41.78], [6.43, 4.53, 41.78], [2.5, 2.49, 39.8], [0.32, 4.53, 39.69], [6.36, 6.55, 37.18], [0.31, 4.55, 37.02], [6.29, 6.58, 35.09], [6.44, 4.54, 35.05], [0.19, 6.58, 34.99], [0.34, 4.56, 33.01], [2.36, 2.6, 33.01], [2.21, 6.58, 50.56], [4.39, 4.53, 50.48], [2.21, 6.58, 48.5], [2.35, 4.54, 48.5], [4.25, 6.58, 48.5], [4.39, 4.53, 46.52], [2.22, 6.58, 46.41], [4.39, 4.53, 43.87], [2.22, 6.58, 43.76], [4.39, 4.53, 41.78], [4.26, 6.58, 41.78], [2.36, 4.53, 41.78], [6.57, 2.49, 39.8], [4.39, 4.53, 39.69], [2.15, 6.64, 37.17], [4.4, 4.52, 37.03], [2.23, 6.58, 35.07], [2.35, 4.53, 35.17], [4.26, 6.58, 35.21], [4.39, 4.53, 33.02], [6.65, 2.45, 33.03], [6.56, 2.49, 50.56], [0.6, 0.45, 50.48], [6.57, 2.49, 48.5], [6.71, 0.45, 48.5], [0.45, 2.49, 48.5], [0.59, 0.45, 46.52], [6.57, 2.49, 46.41], [0.6, 0.44, 43.87], [6.57, 2.49, 43.76], [0.6, 0.44, 41.78], [0.46, 2.49, 41.78], [6.71, 0.44, 41.78], [2.22, 6.58, 39.8], [0.6, 0.44, 39.69], [6.5, 2.53, 37.17], [0.61, 0.43, 37.03], [6.56, 2.5, 35.07], [6.7, 0.45, 35.14], [0.45, 2.48, 35.19], [0.51, 0.52, 33.11], [2.39, 6.46, 33.04], [2.49, 2.49, 50.56], [4.67, 0.45, 50.48], [2.49, 2.49, 48.5], [2.63, 0.45, 48.5], [4.53, 2.49, 48.5], [4.67, 0.45, 46.52], [2.49, 2.49, 46.41], [4.67, 0.44, 43.87], [2.5, 2.49, 43.76], [4.67, 0.44, 41.78], [4.53, 2.49, 41.78], [2.63, 0.44, 41.78], [6.29, 6.58, 39.8], [4.67, 0.44, 39.69], [2.55, 2.44, 37.16], [4.65, 0.47, 37.02], [2.49, 2.5, 35.06], [2.65, 0.45, 35.0], [4.52, 2.5, 34.99], [4.74, 0.37, 33.03], [6.18, 6.63, 33.06]], "relaxed_positions_A": [[5.01, 5.8, 7.04], [3.11, 3.16, 7.89], [5.43, 4.1, 8.71], [7.03, 5.81, 8.15], [1.71, 4.21, 9.46], [5.54, 1.68, 9.04], [2.64, 7.87, 9.62], [1.18, 0.81, 9.6], [3.16, 2.19, 10.23], [7.37, 3.02, 9.85], [4.41, 4.62, 10.66], [0.35, 6.11, 11.72], [6.15, 7.09, 11.73], [2.14, 0.2, 11.84], [4.25, 1.51, 12.38], [2.25, 2.63, 12.53], [7.84, 0.73, 12.68], [2.79, 6.32, 12.69], [6.31, 4.3, 13.85], [7.31, 6.61, 13.96], [1.61, 7.54, 14.32], [0.14, 4.53, 15.01], [5.24, 7.46, 15.1], [3.77, 4.44, 15.78], [6.21, 5.37, 16.15], [7.22, 7.68, 16.25], [2.58, 5.66, 17.42], [6.24, 3.07, 17.42], [3.7, 1.15, 17.62], [1.72, 2.32, 17.64], [3.79, 3.6, 18.27], [7.42, 4.9, 18.33], [5.0, 5.89, 18.38], [0.93, 7.55, 19.77], [7.21, 0.36, 19.82], [2.69, 1.66, 19.88], [4.77, 2.94, 20.51], [2.79, 4.11, 20.53], [0.25, 2.19, 20.73], [3.35, 7.78, 20.74], [6.86, 5.75, 21.9], [-0.28, 8.07, 22.0], [2.72, 0.82, 22.37], [0.69, 5.98, 23.05], [6.35, 0.74, 23.15], [4.32, 5.9, 23.83], [6.77, 6.83, 24.2], [0.18, 0.96, 24.3], [3.16, 7.17, 25.44], [6.79, 4.54, 25.49], [4.21, 2.7, 25.69], [2.22, 3.86, 25.79], [4.35, 5.12, 26.32], [-0.18, 6.36, 26.38], [5.57, 7.38, 26.41], [1.9, 0.86, 27.27], [7.14, 2.34, 28.58], [3.26, 3.08, 28.0], [5.27, 4.49, 28.62], [3.26, 5.62, 28.48], [0.98, 3.65, 29.25], [4.75, 1.06, 28.69], [7.03, 7.64, 29.79], [1.03, 1.2, 29.3], [3.31, 2.05, 30.32], [1.06, 7.23, 30.47], [6.27, 6.61, 50.56], [0.3, 4.56, 50.48], [6.27, 6.61, 48.5], [6.41, 4.57, 48.5], [0.16, 6.61, 48.5], [0.3, 4.56, 46.53], [6.27, 6.61, 46.42], [0.3, 4.56, 43.88], [6.27, 6.61, 43.77], [0.3, 4.56, 41.79], [0.16, 6.61, 41.79], [6.41, 4.56, 41.79], [2.48, 2.52, 39.8], [0.3, 4.56, 39.69], [6.33, 6.58, 37.16], [0.29, 4.57, 37.04], [6.27, 6.6, 35.08], [6.42, 4.56, 35.04], [0.17, 6.61, 34.99], [0.3, 4.56, 33.01], [2.36, 2.61, 32.99], [2.19, 6.61, 50.56], [4.37, 4.56, 50.48], [2.19, 6.61, 48.5], [2.33, 4.57, 48.5], [4.23, 6.61, 48.5], [4.37, 4.56, 46.53], [2.2, 6.61, 46.42], [4.37, 4.56, 43.88], [2.2, 6.61, 43.77], [4.37, 4.56, 41.79], [4.24, 6.61, 41.79], [2.34, 4.56, 41.79], [6.55, 2.52, 39.8], [4.37, 4.56, 39.69], [2.14, 6.65, 37.15], [4.38, 4.55, 37.04], [2.2, 6.61, 35.07], [2.33, 4.56, 35.11], [4.24, 6.6, 35.15], [4.39, 4.55, 33.02], [6.61, 2.49, 33.03], [6.55, 2.52, 50.56], [0.58, 0.47, 50.48], [6.55, 2.52, 48.5], [6.69, 0.48, 48.5], [0.43, 2.52, 48.5], [0.57, 0.47, 46.53], [6.55, 2.52, 46.42], [0.58, 0.47, 43.88], [6.55, 2.52, 43.77], [0.58, 0.47, 41.79], [0.44, 2.52, 41.79], [6.69, 0.47, 41.79], [2.2, 6.61, 39.8], [0.58, 0.47, 39.69], [6.5, 2.55, 37.16], [0.59, 0.47, 37.05], [6.54, 2.53, 35.08], [6.67, 0.47, 35.11], [0.44, 2.52, 35.14], [0.48, 0.55, 33.14], [2.36, 6.5, 33.01], [2.47, 2.52, 50.56], [4.65, 0.47, 50.48], [2.47, 2.52, 48.5], [2.61, 0.48, 48.5], [4.51, 2.52, 48.5], [4.65, 0.47, 46.53], [2.47, 2.52, 46.42], [4.65, 0.47, 43.88], [2.48, 2.52, 43.77], [4.65, 0.47, 41.79], [4.52, 2.52, 41.79], [2.61, 0.47, 41.79], [6.27, 6.61, 39.8], [4.65, 0.47, 39.69], [2.52, 2.48, 37.15], [4.64, 0.49, 37.04], [2.47, 2.52, 35.06], [2.62, 0.47, 34.99], [4.5, 2.53, 34.99], [4.72, 0.42, 33.05], [6.19, 6.63, 33.04]], "largest_force_eV_per_A": 0.041}, "notes_on_the_results": {"warnings": ["Alone, the slab of V₂Se₉ has states deep in its gap, as a face that isn't fully reconstructed does. Its bare levels, the dipole and the work may therefore be far from a real surface's, and so may the line-up where the crystals hardly bond.", "The joined cell has next to no gap in r²SCAN, so the offsets depend on how the states there are filled."]}, "run_times": ["structure search with the learned potential PET-MAD and D3 (150 atoms): 332 s on 16 vCPUs (AMD EPYC).", "r²SCAN+rVV10 potentials and edges of a bulk crystal in our DFT code, 2 runs (7 to 22 atoms): 5 to 25 s each on 16 vCPUs (AMD EPYC, Intel Xeon).", "HSE06 band edges of a bulk crystal in our DFT code (22 atoms): 12 s on 60 vCPUs (AMD EPYC).", "HSE06 band edges of a bulk crystal in our DFT code (7 atoms): 8 s on 16 vCPUs (Intel Xeon).", "r²SCAN+rVV10 relaxation of a slab in our DFT code, 3 runs (66 to 150 atoms): 101 to 1,318 s each on 16 vCPUs (Intel Xeon).", "r²SCAN+rVV10 single point of a slab in our DFT code, 3 runs (66 to 150 atoms): 136 to 780 s each on 16 vCPUs (Intel Xeon)."]}